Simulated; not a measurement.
{"formula": "Ca2BeGe2O7", "space_group": "P-42_1m", "property": "Bader charges", "method": {"name": "r²SCAN, with Bader's analysis of the density", "program": "our DFT code", "known_error": "In our tests on over 100 crystals, our DFT code's and VASP's mean charges of an element differed by 0.01 e in the median, and by about 0.3 e at most, in perchlorates, where our DFT code's match a calculation with all the electrons."}, "notes": ["Sites are numbered by element in the order of the structure's list, and are given only where an element's atoms differ by 0.05 e or more.", "A Bader charge is not an oxidation state: in a salt it's usually smaller, and in an alloy it also counts how the atoms share the space.", "Our own script averages the atoms' charges, and gives any maximum of the density on a bond between two like atoms of a non-metal or metalloid to those atoms.", "The remaining notes are on the crystal's structure and ground state.", "The gap in r²SCAN is typically 20 to 30% too narrow, by our tests."], "structure": {"cell": {"a": 7.56, "c": 5.15}, "sites": [["Ca", "4e", 0.163, 0.663, 0.4832], ["Be", "2a", 0, 0, 0], ["Ge", "4e", 0.3481, 0.8481, 0.0294], ["O", "2c", 0, 0.5, 0.8199], ["O", "4e", 0.3605, 0.8605, 0.6953], ["O", "8f", 0.0913, 0.1516, 0.8152]], "relaxed_in": "r²SCAN", "starting_structure": "a guess, made by putting other elements into another crystal's structure, and relaxing or resizing it with learned potentials"}, "values": {"mean_charges_e": {"Ca": 1.64, "Be": 1.76, "Ge": 2.41, "O": -1.41}, "charges_of_unlike_sites_e": {"O1": -1.38, "O2": -1.36, "O3": -1.44}, "mean_basin_volumes_Å3": {"Ca": 12.2, "Be": 1.4, "Ge": 7.9, "O": 15.1}}, "ground_state": {"method": "r²SCAN", "program": "our DFT code", "energy_above_hull_meV_per_atom": 0, "magnetic_order": "none"}, "run_times": {"this_property": ["Our DFT code, r²SCAN single point with Bader charges (24 atoms, 175 k-points): 29 s on 4 vCPUs (AMD EPYC)."]}}